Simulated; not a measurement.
{"series": "Paramagnetic pairs with an interstitial C in diamond, at the charge +1", "what_changes": "its partner (a small v is a vacancy)", "about": "These values are gathered from the members' own records, and the series may have further members that aren't given here. A pair of members is compared in the methods that have both. The methods disagree on it if two put it in opposite orders, each by more than any stated margin, and it's otherwise too close to tell if one is within that margin. Signs are counted likewise. A percentage is null where the mean size is within the margin. Agreement between methods doesn't show that they're right.", "quantities": [{"quantity": "the principal hyperfine coupling of ¹³C, for the shell and along the axis where it's largest in HSE06, in MHz", "methods_and_checks": ["These are calculated by DFT in VASP, in HSE06, a dielectric-dependent PBE0, r²SCAN and PBEsol, all at HSE06's static structure, with no spin–orbit coupling. Even in the hybrids, a small isotropic part can be off by tens of per cent or more for that reason, as each record's tests on radicals show. Each cell has one k-point. For the same spin density a coupling goes as 1/S. Against measured couplings, HSE06's median error in size was 7% for nuclei other than transition-metal guests' own, which passed our check, and 39% for those, which missed it: d³ and d⁵ ions were too small, and the d⁷ and d⁸ ions of Co, Ni and Cu too large."], "members": [{"member": "C_i, S = 1/2", "HSE06": 91.7, "DD-PBE0": 88.3, "r²SCAN": 130.0, "PBEsol": 50.9}, {"member": "Ge_C, S = 1/2", "HSE06": 234.0, "DD-PBE0": 208.0, "r²SCAN": 263.0, "PBEsol": 135.0}, {"member": "S_C, S = 1/2", "HSE06": 242.0, "DD-PBE0": 232.0, "r²SCAN": 296.0, "PBEsol": 196.0}, {"member": "Si_C, S = 1/2", "HSE06": 289.0, "DD-PBE0": 277.0, "r²SCAN": 335.0, "PBEsol": 234.0}], "agreement": {"margin": 1.0, "all methods": {"on_each_member's_sign": {"agree": 4, "disagree": 0}, "on_each_pair's_order": {"agree": 6, "disagree": 0}}, "DD-PBE0 against HSE06": {"on_each_member's_sign": {"agree": 4, "disagree": 0}, "on_each_pair's_order": {"agree": 6, "disagree": 0}, "mean_difference": -12.9, "mean_absolute_difference_as_percent_of_the_mean_size": 6.0, "mean_absolute_difference_in_changes_between_members_as_percent_of_their_mean_size": 11.6}, "r²SCAN against HSE06": {"on_each_member's_sign": {"agree": 4, "disagree": 0}, "on_each_pair's_order": {"agree": 6, "disagree": 0}, "mean_difference": 41.8, "mean_absolute_difference_as_percent_of_the_mean_size": 19.5, "mean_absolute_difference_in_changes_between_members_as_percent_of_their_mean_size": 13.8}, "PBEsol against HSE06": {"on_each_member's_sign": {"agree": 4, "disagree": 0}, "on_each_pair's_order": {"agree": 6, "disagree": 0}, "mean_difference": -60.2, "mean_absolute_difference_as_percent_of_the_mean_size": 28.1, "mean_absolute_difference_in_changes_between_members_as_percent_of_their_mean_size": 30.6}}}]}